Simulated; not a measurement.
{"formula": "BaBeO2", "space_group": "P3_121", "property": "effective masses", "method": {"name": "r²SCAN without spin–orbit coupling or phonons, as the bare bands' conductivity masses, averaged over each edge's carriers at 300 K", "program": "The DFT code and BoltzTraP2 26.3.1", "known_error": "We have no test on bands as narrow as its holes', whose masses depend strongly on the functional, and whose real carriers often hop as small polarons, while in our tests the electrons' masses of 12 semiconductors were 8% off HSE06's."}, "notes": ["A carrier's mass is the harmonic mean over directions.", "The distance to the next band is the least at one k-point, among the states within 0.1 eV of the edge.", "Coordinates of k are in the reciprocal axes of the conventional cell.", "The remaining notes are on the crystal's structure and ground state.", "The gap in r²SCAN is typically 20 to 30% too narrow, by our tests."], "values": {"electron_mass_mₑ": 2.4, "electron_masses_by_direction_mₑ": {"in the ab plane": 2.0, "along c": 4.5}, "electron_density_of_states_mass_mₑ": 3.5, "effective_density_of_conduction_states_at_300_K_per_cm3": 1.7e+20, "conduction_bottom_at": "A", "distance_to_the_next_conduction_band_eV": 0.27, "hole_mass_mₑ": 4.3, "hole_masses_by_direction_mₑ": {"in the ab plane": 3.8, "along c": 6.0}, "hole_density_of_states_mass_mₑ": 12, "effective_density_of_valence_states_at_300_K_per_cm3": 1.1e+21, "valence_top_at": "near k = (0.2, 0, 0.46)", "distance_to_the_next_valence_band_eV": 0.02}, "structure": {"cell": {"a": 5.492, "c": 6.398}, "sites": [["Ba", "3a", 0.3459, 0, "1/3"], ["Be", "3b", 0.4239, 0, "5/6"], ["O", "6c", 0.1857, 0.749, 0.9621]], "relaxed_in": "r²SCAN", "starting_structure": "a guess, made by putting other elements into another crystal's structure, and relaxing or resizing it with learned potentials"}, "ground_state": {"method": "r²SCAN", "program": "dft", "energy_above_hull_meV_per_atom": 160, "magnetic_order": "none"}, "notes_on_the_results": {"notes": ["The remaining notes are on the crystal's structure and ground state.", "The crystal lies 160 meV per atom above another structure of this formula, one from our own calculations in space group Cmce."]}, "run_times": {"this_property": ["r²SCAN single point with band energies, 3 runs (12 atoms, 72 k-points): from 8 s (bands at 1 k-point) to 21 s (bands at 75 k-points) on 4 vCPUs (Intel Xeon), summing to 48 s.", "r²SCAN single point with band energies, 3 runs (12 atoms, 72 k-points): from 7 s to 14 s (both of those: bands at 320 k-points) on 16 vCPUs, summing to 32 s.", "BoltzTraP2, band interpolation and Boltzmann transport (12 atoms, 9 bands, 365 irreducible k-points): 9 s on 4 vCPUs (AMD EPYC).", "Together these used 12 vCPU-minutes."]}}